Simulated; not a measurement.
{"material": "Pnma NiGe(101) on Pnnm InS(100)", "family": "metals on semiconductors and insulators", "design": {"substrate": "InS", "film": "NiGe", "fit": 1}, "method": "One abrupt interface between two stoichiometric slabs in vacuum, at 0 K, with the film strained to the substrate. Indices are on the axes of each space group's standard setting. Each crystal was relaxed beforehand in r²SCAN+rVV10 in VASP. The learned potential PET-MAD ranked its faces and endings, and with D3 chose the arrangement, and but for magnetic metals and some other magnets set the film's thinning and inner displacements and each slab's far face, which DFT holds as they are. r²SCAN+rVV10 in our DFT code (PAW, 480 eV, dipole correction) relaxed up to 6 Å on each side of the interface, and the same atoms of each slab alone, for up to three pairs of endings. The values are those of the pair with the highest work of separation less the cost of its two cuts, which is the potential's less what the bare slabs gain in DFT. Band edges are those of the unstrained bulk crystals in HSE06, plus any spin–orbit shift from r²SCAN in VASP, lined up by the atoms' potentials in each slab's middle, and followed to the interface along any field there.", "check_against_measurements": {"summary": "The barriers were compared with published measurements on 249 pairs, whatever face was measured and with a pair's two barriers related by its measured gap, and were 0.45 eV off for electrons and 0.53 for holes (root mean square), with the largest misses on wide gaps. Their differences between two substrates under one metal beat predicting none, though for electrons only narrowly without the gaps of over 5 eV, but those between two metals on one substrate didn't: they were 0.44 eV off against 0.38, though 70% of those measured at 0.2 eV or more had the right sign. The works were compared with those of 62 pairs, mostly from liquid drops on ceramics or glass and then raised by 28% (the median by which the solid metals' calculated surface energies exceed their liquids' measured surface tensions), and were 0.76 J/m² too high on average, most of all on nitrides, SiC and diamond, and their differences were worse than predicting none (1.04 against 0.54 J/m²). The dipole is unchecked. Where two metals' barriers were calculated to differ by 0.65 eV or more, the measured difference was typically a third of that, so a ranking of metals is the calculation's, and may not hold in real contacts. The 25 electron barriers that were calculated at 0.6 eV or less, with 1.5 eV or more for holes, were 0.5 eV too low on average. About a fifth of the library was added after this comparison: most of its magnets, ordered alloys and semimetals, every crystal of over 24 atoms, and those with Pr, Nd or a noble gas. Eleven electron barriers with those metals, seven of them Cr's, were then 0.77 eV off, or 0.43 without Cr on BN, which was 2.2 eV too low. Three more were stopped unfinished.", "properties": {"electron barrier": {"bar": "missed, with an error in a change of substrate of 0.63 eV, against a bar of 0.40 and 1.31 for predicting no change", "least_change_taken_as_resolved": "0.65 eV"}, "hole barrier": {"bar": "missed, with an error in a change of substrate of 0.80 eV, against a bar of 0.40 and 1.71 for predicting no change", "least_change_taken_as_resolved": "0.8 eV"}}, "failed": {"a barrier's change between two metals on one substrate": "an error of 0.44 eV, against a bar of 0.40 and 0.38 for predicting no change", "work of separation": "an error in a change of 1.04 J/m², against a bar of 0.45 and 0.54 for predicting no change"}}, "known_limit": "Against measurements of liquid metals on crystals with a gap, this method's works of separation did worse than predicting no change. They are those of ideal, clean faces, and can be many times the measured ones, above all on diamond, SiC and nitrides.", "warnings": ["Nothing tests how far the two crystals would react in time, or whether this interface could be grown. Other faces, endings or oxygen contents can give very different values."], "caution": "Some of these results are doubtful; see the notes after them.", "substrate": {"formula": "InS", "space_group": "Pnnm", "lattice_lengths_A": [4.488, 10.7, 3.954], "face": "(100)", "cells_in_the_ending": 1, "outer_planes_before_relaxing": "S, In at 1.6 Å, S at 2.2 Å, In at 2.7 Å (the cut goes through a plane of S₂, and leaves it partly filled, with S)", "on_the_relaxed_bare_face": "each element's outermost atom lies at a depth of 0.0 Å for S and 1.3 Å for In", "hse06_gap_eV": 1.89, "r2scan_rvv10_gap_without_spin_orbit_coupling_eV": 1.48, "spin_orbit_coupling_included": true, "bare_ionisation_energy_eV": 7.29, "bare_electron_affinity_eV": 5.4}, "film": {"formula": "NiGe", "space_group": "Pnma", "lattice_lengths_A": [5.315, 3.426, 5.777], "face": "(101)", "cells_in_the_ending": 1, "outer_planes_before_relaxing": "Ni₂Ge, Ge at 0.8 Å, Ge at 1.6 Å, Ni₂Ge at 2.4 Å", "on_the_relaxed_bare_face": "each element's outermost atom lies at a depth of 0.0 Å for Ge and 0.1 Å for Ni", "note": "The lattice lengths are the unstrained crystal's, and the bare levels the strained film's.", "bare_work_function_eV": 4.68}, "fit": "3 cells of NiGe(101) on 2 of InS(100), with [10-1] along [001], in 84.6 Å² and 152 atoms; the film is strained by +4.1% and +0.8% in the plane and −1.9% along its normal", "values": {"electron_barrier_eV": 0.39, "hole_barrier_eV": 1.49, "work_of_separation_J_per_m2": 1.37, "shortest_distance_across_A": 2.16, "interface_dipole_eV": -1.11}, "standard_errors": {}, "definitions": {"electron_barrier_eV": "The substrate's conduction edge less the Fermi level.", "hole_barrier_eV": "The Fermi level less the substrate's valence edge.", "work_of_separation_J_per_m2": "The energy to part the interface into two relaxed slabs, with the film still strained.", "shortest_distance_across_A": "The shortest distance between an atom of the substrate and one of the film.", "interface_dipole_eV": "How far joining raises the film's levels against the substrate's, from where a common vacuum level puts them."}, "search": ["the learned potential PET-MAD, with D3's dispersion, relaxed 30 placings of 2 pairs of endings, and has a work of separation of 1.40 J/m² for this one", "InS ends, before relaxing and in one cell of its face, in S, In at 1.6 Å, S at 2.2 Å, In at 2.7 Å (the cut goes through a plane of S₂, and leaves it partly filled, with S)", "NiGe ends, before relaxing and in one cell of its face, in Ni₂Ge, Ge at 0.8 Å, Ge at 1.6 Å, Ni₂Ge at 2.4 Å"], "other_endings": ["in the same DFT with NiGe ending in Ge, Ni₂Ge at 0.8 Å, Ni₂Ge at 2.3 Å, which ranks 0.36 J/m² behind: electron barrier 0.16 eV, hole barrier 1.72 eV, dipole −0.75 eV and work of separation 0.93 J/m², with a bare work function of 4.81 eV for NiGe and Ni–S nearest across (its joined cell's furthest atom, of In, moved 2.45 Å; less sure, for charge in r²SCAN's own bands, a rearranged joined cell and a rearranged bare slab)"], "bonding": "shortest distance across 2.16 Å (Ni–S, the film's atom first); contacts within 1.17 times their covalent radii and 0.7 Å of both atoms' shortest: Ni–S 4.7 per nm² at 2.16–2.28 Å, Ge–S 2.4 per nm² at 2.29–2.43 Å, Ni–In 5.9 per nm² at 2.45–2.83 Å", "structure": {"cell_A": [[7.909, 0.0, 0.0], [0.0, 10.7, 0.0], [0.0, 0.0, 48.0]], "symbols": "S In S In In S S In In S S In In S S In In S S In In S S In In S S In In S S In In S S In In S In S S In S In In S S In In S S In In S S In In S S In In S S In In S S In In S S In In S S In In S In S Ni Ni Ge Ge Ge Ge Ni Ni Ni Ni Ge Ge Ge Ge Ni Ni Ni Ni Ge Ge Ge Ge Ni Ni Ni Ni Ge Ge Ge Ge Ni Ni Ni Ni Ge Ge Ge Ge Ni Ni Ni Ni Ge Ge Ge Ge Ni Ni Ni Ni Ge Ge Ge Ge Ni Ni Ni Ni Ge Ge Ge Ge Ni Ni Ni Ni Ge Ge Ge Ge Ni Ni", "substrate_atoms": 80, "positions_from_the_learned_potential_A": [[0.0, 6.6, 6.52], [1.98, 6.92, 7.85], [1.98, 9.19, 9.0], [1.97, 4.71, 9.72], [0.0, 9.35, 10.56], [7.9, 3.4, 10.72], [0.01, 6.92, 11.38], [7.91, 1.15, 11.86], [1.98, 6.64, 12.99], [1.98, 1.64, 13.42], [1.98, 9.06, 13.59], [1.98, 4.07, 14.06], [0.0, 9.42, 15.19], [0.0, 3.71, 15.66], [0.0, 6.99, 15.83], [0.0, 1.28, 16.31], [1.98, 6.62, 17.43], [1.98, 1.64, 17.91], [1.98, 9.06, 18.08], [1.98, 4.07, 18.55], [0.0, 9.42, 19.68], [0.0, 3.71, 20.15], [0.0, 6.99, 20.32], [0.0, 1.28, 20.8], [1.98, 6.62, 21.92], [1.98, 1.64, 22.4], [1.98, 9.06, 22.56], [1.98, 4.07, 23.04], [0.0, 9.42, 24.16], [0.04, 3.74, 24.63], [7.73, 7.0, 24.84], [0.18, 1.3, 25.28], [1.8, 6.31, 26.3], [2.11, 1.6, 27.05], [1.66, 8.37, 27.81], [1.76, 4.18, 28.13], [7.67, 7.66, 29.36], [7.56, 4.95, 29.43], [6.96, 0.56, 29.12], [1.75, 2.54, 30.23], [3.96, 6.6, 6.52], [5.94, 6.92, 7.85], [5.94, 9.19, 9.0], [5.93, 4.71, 9.72], [3.96, 9.35, 10.56], [3.95, 3.4, 10.72], [3.96, 6.92, 11.38], [3.95, 1.15, 11.86], [5.94, 6.64, 12.99], [5.93, 1.64, 13.42], [5.93, 9.06, 13.59], [5.93, 4.07, 14.06], [3.95, 9.42, 15.19], [3.95, 3.71, 15.66], [3.95, 6.99, 15.83], [3.95, 1.28, 16.31], [5.93, 6.62, 17.43], [5.93, 1.64, 17.91], [5.93, 9.06, 18.08], [5.93, 4.07, 18.55], [3.95, 9.42, 19.68], [3.95, 3.71, 20.15], [3.95, 6.99, 20.32], [3.95, 1.28, 20.8], [5.93, 6.62, 21.92], [5.93, 1.64, 22.4], [5.93, 9.06, 22.56], [5.93, 4.07, 23.04], [3.95, 9.42, 24.16], [3.96, 3.72, 24.65], [3.78, 7.0, 24.82], [4.04, 1.29, 25.36], [5.72, 6.45, 26.31], [6.12, 1.7, 26.82], [5.69, 8.46, 27.9], [5.57, 4.24, 28.0], [3.65, 8.06, 29.46], [3.62, 5.49, 29.45], [2.85, 0.36, 29.44], [4.81, 2.31, 29.55], [7.78, 0.83, 41.35], [3.82, 9.75, 41.31], [5.41, 0.83, 41.48], [2.21, 0.83, 40.87], [0.09, 9.75, 39.94], [4.83, 9.75, 39.24], [6.42, 0.83, 39.16], [2.44, 9.75, 39.13], [4.23, 0.83, 37.69], [0.23, 9.75, 37.62], [1.87, 0.83, 37.63], [6.62, 0.83, 36.88], [4.42, 9.75, 36.12], [1.3, 9.78, 35.37], [2.93, 0.84, 35.33], [6.84, 9.75, 35.34], [0.8, 0.82, 33.78], [4.6, 9.76, 33.82], [6.27, 0.79, 33.83], [3.15, 0.83, 32.98], [1.06, 9.67, 32.13], [5.65, 9.62, 31.6], [7.26, 0.59, 31.71], [3.35, 9.65, 31.48], [7.78, 4.4, 41.35], [3.82, 2.62, 41.31], [5.41, 4.4, 41.48], [2.21, 4.4, 40.87], [0.09, 2.62, 39.94], [4.83, 2.61, 39.24], [6.42, 4.4, 39.16], [2.44, 2.62, 39.13], [4.23, 4.4, 37.69], [0.23, 2.62, 37.62], [1.87, 4.4, 37.63], [6.62, 4.4, 36.88], [4.44, 2.62, 36.09], [1.29, 2.61, 35.38], [2.92, 4.39, 35.36], [6.84, 2.62, 35.29], [0.78, 4.42, 33.79], [4.66, 2.61, 33.78], [6.29, 4.44, 33.79], [3.14, 4.37, 33.03], [0.69, 2.62, 32.26], [5.92, 2.6, 31.66], [7.3, 4.58, 31.61], [3.58, 2.65, 31.46], [7.78, 7.97, 41.35], [3.82, 6.18, 41.31], [5.41, 7.97, 41.48], [2.21, 7.97, 40.87], [0.09, 6.18, 39.94], [4.83, 6.18, 39.24], [6.42, 7.96, 39.16], [2.44, 6.18, 39.13], [4.23, 7.96, 37.69], [0.23, 6.18, 37.62], [1.87, 7.97, 37.63], [6.62, 7.97, 36.88], [4.42, 6.17, 36.14], [1.28, 6.16, 35.38], [2.9, 7.96, 35.4], [6.83, 6.18, 35.34], [0.75, 7.97, 33.91], [4.59, 6.16, 33.86], [6.25, 7.98, 33.85], [3.11, 7.95, 33.09], [1.05, 6.26, 32.16], [5.72, 6.3, 31.75], [7.34, 8.01, 31.77], [3.4, 6.2, 31.54]], "relaxed_positions_A": [[0.0, 6.6, 6.52], [1.98, 6.92, 7.85], [1.98, 9.19, 9.0], [1.97, 4.71, 9.72], [0.0, 9.35, 10.56], [7.9, 3.4, 10.72], [0.01, 6.92, 11.38], [7.91, 1.15, 11.86], [1.98, 6.64, 12.99], [1.98, 1.64, 13.42], [1.98, 9.06, 13.59], [1.98, 4.07, 14.06], [0.0, 9.42, 15.19], [0.0, 3.71, 15.66], [0.0, 6.99, 15.83], [0.0, 1.28, 16.31], [1.98, 6.62, 17.43], [1.98, 1.64, 17.91], [1.98, 9.06, 18.08], [1.98, 4.07, 18.55], [0.0, 9.42, 19.68], [0.0, 3.71, 20.15], [0.0, 6.99, 20.32], [0.0, 1.28, 20.8], [1.98, 6.62, 21.92], [1.98, 1.64, 22.4], [1.98, 9.06, 22.56], [1.98, 4.07, 23.04], [0.0, 9.42, 24.16], [0.03, 3.72, 24.61], [7.76, 7.02, 24.86], [0.19, 1.28, 25.29], [1.86, 6.36, 26.33], [2.05, 1.65, 27.03], [1.76, 8.45, 27.81], [1.78, 4.18, 28.1], [7.8, 7.66, 29.4], [7.59, 4.98, 29.41], [6.77, 0.46, 29.07], [1.82, 2.64, 30.28], [3.96, 6.6, 6.52], [5.94, 6.92, 7.85], [5.94, 9.19, 9.0], [5.93, 4.71, 9.72], [3.96, 9.35, 10.56], [3.95, 3.4, 10.72], [3.96, 6.92, 11.38], [3.95, 1.15, 11.86], [5.94, 6.64, 12.99], [5.93, 1.64, 13.42], [5.93, 9.06, 13.59], [5.93, 4.07, 14.06], [3.95, 9.42, 15.19], [3.95, 3.71, 15.66], [3.95, 6.99, 15.83], [3.95, 1.28, 16.31], [5.93, 6.62, 17.43], [5.93, 1.64, 17.91], [5.93, 9.06, 18.08], [5.93, 4.07, 18.55], [3.95, 9.42, 19.68], [3.95, 3.71, 20.15], [3.95, 6.99, 20.32], [3.95, 1.28, 20.8], [5.93, 6.62, 21.92], [5.93, 1.64, 22.4], [5.93, 9.06, 22.56], [5.93, 4.07, 23.04], [3.95, 9.42, 24.16], [3.96, 3.68, 24.63], [3.84, 7.02, 24.84], [4.02, 1.26, 25.42], [5.77, 6.47, 26.39], [6.13, 1.68, 26.79], [5.79, 8.58, 27.93], [5.54, 4.25, 28.1], [3.76, 8.17, 29.53], [3.61, 5.58, 29.4], [1.94, 0.16, 29.58], [4.8, 2.25, 29.52], [7.81, 0.82, 41.35], [3.86, 9.74, 41.31], [5.45, 0.82, 41.48], [2.25, 0.82, 40.87], [0.12, 9.74, 39.94], [4.86, 9.74, 39.24], [6.46, 0.82, 39.16], [2.47, 9.74, 39.13], [4.26, 0.82, 37.69], [0.27, 9.74, 37.62], [1.91, 0.82, 37.63], [6.66, 0.82, 36.88], [4.47, 9.75, 36.14], [1.34, 9.76, 35.41], [2.97, 0.83, 35.33], [6.89, 9.73, 35.34], [0.77, 0.81, 33.8], [4.57, 9.74, 33.85], [6.25, 0.77, 33.82], [3.15, 0.85, 32.99], [1.04, 9.63, 32.24], [5.59, 9.65, 31.62], [7.28, 0.57, 31.68], [3.3, 9.68, 31.51], [7.81, 4.39, 41.35], [3.86, 2.61, 41.31], [5.45, 4.39, 41.48], [2.25, 4.39, 40.87], [0.12, 2.61, 39.94], [4.86, 2.6, 39.24], [6.46, 4.39, 39.16], [2.47, 2.61, 39.13], [4.26, 4.39, 37.69], [0.27, 2.61, 37.62], [1.91, 4.39, 37.63], [6.66, 4.39, 36.88], [4.5, 2.61, 36.11], [1.33, 2.61, 35.4], [2.96, 4.38, 35.33], [6.89, 2.61, 35.27], [0.78, 4.41, 33.79], [4.67, 2.61, 33.8], [6.27, 4.43, 33.79], [3.13, 4.35, 33.0], [0.68, 2.6, 32.26], [5.94, 2.58, 31.64], [7.31, 4.56, 31.63], [3.64, 2.61, 31.45], [7.81, 7.96, 41.35], [3.86, 6.17, 41.31], [5.45, 7.96, 41.48], [2.25, 7.96, 40.87], [0.12, 6.17, 39.94], [4.86, 6.17, 39.24], [6.46, 7.95, 39.16], [2.47, 6.17, 39.13], [4.26, 7.95, 37.69], [0.27, 6.17, 37.62], [1.91, 7.95, 37.63], [6.66, 7.96, 36.88], [4.47, 6.16, 36.15], [1.33, 6.14, 35.41], [2.95, 7.95, 35.38], [6.88, 6.18, 35.32], [0.69, 7.93, 33.95], [4.57, 6.16, 33.87], [6.21, 7.97, 33.85], [3.07, 7.93, 33.06], [1.02, 6.29, 32.13], [5.72, 6.28, 31.75], [7.31, 8.04, 31.77], [3.4, 6.19, 31.52]], "largest_force_eV_per_A": 0.064}, "notes_on_the_results": {"warnings": ["InS's bare levels, and so the dipole, are those of its partly filled plane, and may be far from a real surface's. So may the line-up, where the crystals hardly bond.", "The joined cell has rearranged, moving an atom of In in InS by 2.3 Å, and another search could end elsewhere."]}, "run_times": ["structure search with the learned potential PET-MAD and D3 (152 atoms): 367 s on 16 vCPUs (Intel Xeon).", "r²SCAN+rVV10 potentials and edges of a bulk crystal in our DFT code (8 atoms): 10 s on 16 vCPUs (Intel Xeon).", "HSE06 band edges of a bulk crystal in our DFT code (8 atoms): 8 s on 16 vCPUs (AMD EPYC).", "r²SCAN+rVV10 relaxation of a slab in our DFT code, 5 runs (72 to 152 atoms): 87 to 807 s each on 16 vCPUs (AMD EPYC).", "r²SCAN+rVV10 single point of a slab in our DFT code, 2 runs (152 atoms): 312 to 317 s each on 60 vCPUs (AMD EPYC, Intel Xeon).", "r²SCAN+rVV10 single point of a slab in our DFT code, 3 runs (72 to 80 atoms): 89 to 135 s each on 16 vCPUs (AMD EPYC, Intel Xeon)."]}